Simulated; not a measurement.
{"film": "amorphous In–Ta oxide (In:Ta = 5:1)", "defect": "one H in an oxygen vacancy", "series": "Single H atoms in oxygen vacancies in amorphous In–Ta oxide (In:Ta = 5:1), from site to site", "method": "Plane-wave PAW DFT in our DFT code, at the one k-point (¼, ¼, ¼) and at the film's own fixed lattice. r²SCAN found the structures, with the middle of a smooth cutoff at 330 eV in the searches and then at 540 eV. HSE06, DD-PBE0 and HISS are single points at those structures, at 510 eV. DD-PBE0 has 1/ε∞ = 0.243 of exact exchange, by the film's calculated ε∞, and HISS is a double range-separated hybrid. An even number of electrons was relaxed without spin, and then tested for a lower magnetic state in r²SCAN, but in the hybrids' single points only at saddles with a narrow gap, and where Ta has about a fifth or more of r²SCAN's highest filled level. \"HSE06, relaxed\" is no single point, but has each structure converged again in HSE06. At each charge DFT relaxed starting structures about the site, and for a full shell that stayed there a learned potential proposed more. The lowest form at the site was taken, which needn't be the lowest in the cell. Where hops were searched, it then settled, step by step, into any lower minimum that it reaches with its electrons kept, either over less than 0.2 eV or, if that minimum is no hop away, by a way no higher than its lowest hop. Values are for the settled form unless they say otherwise. No search was made for single electrons on one or two Ta ions, which r²SCAN may not hold. Only forms with the H on metal were searched, and a hydroxyl beside trapped electrons may lie lower, as one did by 1.1 eV in r²SCAN in a cell of amorphous SnO₂. Further electrons count as the defect's if a metal within 4.2 Å of the H has a good share of them, so their trap may be a new bond beside it. Some starts at −1 moved metals, an O or the H by 1 to 3 Å to make room for one, and how fast such a form arises is unknown. The learned potential followed up only the first round of those starts, and only where that gave a new or lower form. A hop moves an O or H by over 1.5 Å to another site, or changes what an H is bonded to. It keeps any trapped electrons at every minimum and saddle on its way, and in r²SCAN has a barrier back of at least 0.15 eV. Its barrier is r²SCAN's highest saddle over the start, with no zero-point energy or correction for images. Where it has several, those within 0.1 eV of that one were tested too, and some lower ones, as where its prefactor is large. Its rate adds the waiting time over any of them that lengthens the wait by a quarter or more in some method. An untested one may still be the slowest. A rate is along that one way, and counts no time in any minimum but the start. A hop's end may fall further. A single hop may be undone, so these aren't the activation energies of diffusion. Climbing-image nudged elastic bands (NEBs) ran towards the likeliest neighbouring minima. A saddle was sought at each hump, and any that converged was relaxed down both sides, until saddles, or NEBs with no hump, joined the two ends, or a few rounds had run. The lowest hops found are given, with each sort of end in turn. Rates are from harmonic transition-state theory with quantum modes and no thermal expansion, times Skodje and Truhlar's tunnelling factor for a parabolic barrier. A prefactor is one saddle's rate divided by exp(−barrier/kT), so it includes the zero-point energy, which the barrier leaves out. Every method's rate has r²SCAN's prefactor, in which any other mode within 15 cm⁻¹ of zero counts as 15. The modes are the whole cell's, at the lower cutoff. Structures and charges are r²SCAN's. A metal counts as bonded to O and to H within 2.65 and 2.45 Å for In and 2.6 and 2.3 Å for Ta. A bond to O is broken or made if it passes that by 0.15 Å on both sides. Coordinates are in Å from the O, the vacant site, the H or the middle of two H.", "film's_making": "The film is modelled by 6 cubic and periodic cells of 160 atoms, with no surface and no hydrogen of their own. They're fully oxidised (In at +3, Ta at +5), so no cation dopes them, and they have no carriers. A learned potential cooled each from a melt, at 30 K/ps from 1,900 to 700 K, at no pressure. Its cations began mixed at random, and cells so small can't show whether they would separate. r²SCAN relaxed the cells to zero pressure, though a cube keeps a shear stress, mostly of 1 to 2 GPa, and aged them: it put a vacancy (neutral, and +2) or a proton at each O, or a hydride beside each metal atom, relaxed, undid that and relaxed again, and kept forms that were over 0.04 eV lower with no O–O or metal–metal bond. A wider search can still find lower ones. A sputtered or ALD film isn't made so, and its structure may differ.", "known_errors": "A random sample of defects was repeated, across some tens of amorphous oxides of In or Sn with various other cations. At the same structures, 55 r²SCAN barriers differed in VASP by 0.04 eV (root mean square; 5% of their mean). Against the RPA at the same structures, 227 barriers differed by 14% of their mean in r²SCAN, 8% in HSE06, 7% in DD-PBE0 and 18% in HISS (root mean squares). On average r²SCAN's were 7% lower, and HISS's 7% higher. The following tests are of the same methods in amorphous In–Ga–Zn oxides, and not in this film. At 34 sites r²SCAN's search was repeated with twice the effort and another seed. Of their 50 lowest barriers, 37 stayed within 0.05 eV. The rest moved by a median of 24%, and three several-fold, mostly as the defect began in another form. At the full cutoff and with opposite finite differences, 12 hops' r²SCAN prefactors moved by 0.08 of a decade (root mean square; 20%), but the harmonic approximation itself wasn't tested. Converged again in cells eight times as large, in r²SCAN at the lower cutoff, 61 barriers moved by 0.10 eV (root mean square; 12% of their mean), and most where the defect rearranges the film widely. Nine more had saddles whose filled level lay over r²SCAN's conduction edge or within 0.3 eV of it, and at least four of those ionised. Even with their electrons kept at the defect, the nine fell by 25% on average (17% in HSE06 at those structures), and two by over 75%.", "lab_check": "Nothing that this method gives for defects in this film has been checked against measurements. Against six measured amorphous oxides with Sn or Mg, HSE06's gaps were on average 31% too narrow, and HISS's and DD-PBE0's 12 and 15% off (root mean squares). What follows is of the same method in oxides of In, Ga and Zn alone. We found no measured barrier or rate that is known to be this defect's, so these values are unchecked. Models of films' anneals and transistors' drift that were built on like calculations have missed their tests against measurements.", "cell": {"atoms": "In50 Ta10 O100", "side_Å": 12.8, "film's_density_g/cm³": 7.25}, "site": "cell 4, site 99 (In3Ta), an O that was chosen at random, apart from its cell's others", "charges": [{"charge": "+1", "start": {"vacant_O_site_in_the_perfect_film": {"its_metals_(and_how_many_O_each_has)": "Ta at 2.15 Å (6 O), In at 2.17 Å (6 O), In at 2.18 Å (5 O), In at 2.22 Å (5 O)", "Bader_charge_e": -1.29, "electron's_potential_energy_over_the_mean_at_O_eV": -0.37}, "hydrogen_is": "H on metal", "hydrogen": [{"nearest_O_Å": 2.41, "its_metals": "In at 1.79 Å (5 O)", "Bader_charge_e": -0.48}]}, "search": "36 relaxations at neighbouring places, 14 NEBs and 22 saddles", "ionising": "It can give electrons to the conduction band, as it becomes a hydroxyl. In r²SCAN the lowest such way found has its top 1.13 eV over the start. That is only an upper bound, and has no rate, since the band lies well over its true edge at this k-point. That way is lower than any hop that was found at this charge, so in r²SCAN it would probably ionise first.", "hops": [{"hop": "from H on metal to a hydroxyl", "saddles_on_the_way": 1, "H_moves_Å": [3.33], "film's_change": {"furthest_move": "O by 0.65 Å", "move_over_0.5_Å": "1 O", "bonds_broken": "4 In–O"}, "saddle": {"its_unstable_mode_moves_most": "H", "hydrogen": [{"nearest_O_Å": 1.406, "next_O_Å": 2.63, "between_those_O_Å": 3.09, "nearest_O's_metals": "In at 2.09 Å (5 O), In at 2.11 Å (6 O), In at 2.26 Å (5 O)", "its_metals": "In at 1.80 Å (4 O)", "Bader_charge_e": 0.04}], "atoms_within_3.5_Å_of_the_moving_H_xyz": "H 0.00 0.00 0.00; O 0.83 -1.12 -0.17; In -1.31 1.02 -0.70; In 1.57 -0.09 -2.04; O 1.44 1.07 1.93; In 1.57 -1.16 1.78; O -1.16 -0.17 2.43; O -0.01 1.23 -2.60; O -2.02 -0.52 -2.01; O 2.66 1.16 -0.74; Ta 2.14 2.36 0.69; In 0.55 -3.13 -0.76; O -3.04 1.21 0.53; O -2.01 -2.37 1.44; In -0.32 1.60 3.09", "imaginary_wavenumber_cm⁻¹": 998}, "end": {"hydrogen_is": "a hydroxyl", "hydrogen": [{"nearest_O_Å": 1.003, "next_O_Å": 1.74, "between_those_O_Å": 2.73, "nearest_O's_metals": "In at 2.13 Å (5 O), In at 2.16 Å (6 O)", "Bader_charge_e": 0.61}], "trapped_electrons": {"of_the_highest_filled_level": "In with 4 O has 26% (and gains 0.71 e)"}}, "end_over_the_start_eV": {"r²SCAN": 0.49, "HSE06": 0.34, "DD-PBE0": 0.38, "HISS": 0.53, "HSE06, relaxed": 0.31}, "barrier_eV": {"r²SCAN": 1.22, "HSE06": 1.08, "DD-PBE0": 1.09, "HISS": 1.09, "HSE06, relaxed": 1.09}, "barrier's_range_across_methods": {"eV": 0.14, "percent_of_their_mean": 13}, "zero-point_change_eV": -0.01, "rates": {"100 °C": {"prefactor_THz": 13.0, "log10_of_the_rate_per_second": {"r²SCAN": -3.3, "HSE06": -1.4, "DD-PBE0": -1.6, "HISS": -1.6, "HSE06, relaxed": -1.6}, "range_in_decades": 1.9, "H's_rate_over_D's": 2.6}, "250 °C": {"prefactor_THz": 7.9, "log10_of_the_rate_per_second": {"r²SCAN": 1.2, "HSE06": 2.5, "DD-PBE0": 2.4, "HISS": 2.4, "HSE06, relaxed": 2.4}, "range_in_decades": 1.3, "H's_rate_over_D's": 1.9}, "400 °C": {"prefactor_THz": 6.5, "log10_of_the_rate_per_second": {"r²SCAN": 3.7, "HSE06": 4.8, "DD-PBE0": 4.6, "HISS": 4.7, "HSE06, relaxed": 4.7}, "range_in_decades": 1.0, "H's_rate_over_D's": 1.7}}, "notes": ["At the end, in r²SCAN, the highest filled level lies over the conduction edge or within 0.3 eV of it, so in a larger cell the band may take its electrons."]}, {"hop": "from H on metal to a hydroxyl", "saddles_on_the_way": 1, "H_moves_Å": [2.59], "film's_change": {"furthest_move": "O by 0.95 Å", "move_over_0.5_Å": "4 O and 3 In", "bonds_broken": "4 In–O", "bonds_made": "4 In–O"}, "saddle": {"its_unstable_mode_moves_most": "H", "hydrogen": [{"nearest_O_Å": 1.641, "its_metals": "In at 1.72 Å (3 O)", "Bader_charge_e": -0.08}], "atoms_within_3.5_Å_of_the_moving_H_xyz": "H 0.00 0.00 0.00; O -1.53 0.13 0.58; In 0.77 -0.92 -1.23; O -0.39 1.80 -1.69; O 0.91 -1.65 1.78; In -1.68 -1.93 0.70; In 0.44 2.81 -0.18; In 1.36 0.26 2.50; O 1.12 2.30 1.69; In -2.81 1.07 -0.76; O 3.09 -0.15 1.23; O -1.65 2.88 0.50; O -0.14 -2.12 -2.66; O 2.39 -2.31 -0.87; In -1.86 1.80 2.30; O 1.76 -0.15 -3.00", "imaginary_wavenumber_cm⁻¹": 650}, "end": {"hydrogen_is": "a hydroxyl", "hydrogen": [{"nearest_O_Å": 0.981, "next_O_Å": 1.86, "between_those_O_Å": 2.77, "nearest_O's_metals": "In at 2.14 Å (5 O), In at 2.26 Å (5 O), In at 2.45 Å (5 O)", "Bader_charge_e": 0.58}], "trapped_electrons": {"of_the_highest_filled_level": "In with 3 O has 27% (and gains 0.89 e), In with 5 O has 8% (and gains 0.20 e)", "closest_of_those_metals": "In–In at 2.80 Å, against 3.24 in the perfect film"}}, "end_over_the_start_eV": {"r²SCAN": 0.26, "HSE06": 0.04, "DD-PBE0": 0.06, "HISS": 0.04, "HSE06, relaxed": 0.06}, "barrier_eV": {"r²SCAN": 1.38, "HSE06": 1.3, "DD-PBE0": 1.31, "HISS": 1.35, "HSE06, relaxed": 1.31}, "barrier's_range_across_methods": {"eV": 0.08, "percent_of_their_mean": 6}, "zero-point_change_eV": -0.02, "rates": {"100 °C": {"prefactor_THz": 17.0, "log10_of_the_rate_per_second": {"r²SCAN": -5.4, "HSE06": -4.4, "DD-PBE0": -4.5, "HISS": -5.0, "HSE06, relaxed": -4.4}, "range_in_decades": 1.0, "H's_rate_over_D's": 1.8}, "250 °C": {"prefactor_THz": 14.0, "log10_of_the_rate_per_second": {"r²SCAN": -0.1, "HSE06": 0.6, "DD-PBE0": 0.5, "HISS": 0.2, "HSE06, relaxed": 0.5}, "range_in_decades": 0.7, "H's_rate_over_D's": 1.6}, "400 °C": {"prefactor_THz": 12.0, "log10_of_the_rate_per_second": {"r²SCAN": 2.8, "HSE06": 3.3, "DD-PBE0": 3.3, "HISS": 3.0, "HSE06, relaxed": 3.3}, "range_in_decades": 0.6, "H's_rate_over_D's": 1.5}}}, {"hop": "H moves among the metals", "saddles_on_the_way": 1, "H_moves_Å": [2.77], "film's_change": {"furthest_move": "O by 1.89 Å", "move_over_0.5_Å": "3 O", "bonds_broken": "4 In–O", "bonds_made": "3 In–O"}, "saddle": {"its_unstable_mode_moves_most": "H", "hydrogen": [{"nearest_O_Å": 2.245, "its_metals": "Ta at 1.85 Å (5 O), In at 2.02 Å (6 O)", "Bader_charge_e": -0.49}], "atoms_within_3.5_Å_of_the_moving_H_xyz": "H 0.00 0.00 0.00; Ta 0.88 1.62 -0.12; In 0.05 -1.88 0.76; O -0.78 -1.60 -1.36; O 0.60 1.25 1.79; O 1.63 0.53 -1.60; O -1.89 -0.92 1.41; O -0.41 2.45 -1.24; In -2.34 -0.08 -1.64; In -1.45 0.94 2.30; In 0.53 -0.68 -2.91; O 1.59 -1.51 2.42; O 2.66 2.17 0.17", "imaginary_wavenumber_cm⁻¹": 166}, "end": {"hydrogen_is": "H on metal", "hydrogen": [{"nearest_O_Å": 2.29, "its_metals": "In at 1.83 Å (6 O), Ta at 1.86 Å (5 O)", "Bader_charge_e": -0.45}]}, "end_over_the_start_eV": {"r²SCAN": 0.61, "HSE06": 0.63, "DD-PBE0": 0.63, "HISS": 0.62, "HSE06, relaxed": 0.64}, "barrier_eV": {"r²SCAN": 1.38, "HSE06": 1.44, "DD-PBE0": 1.44, "HISS": 1.56, "HSE06, relaxed": 1.45}, "barrier's_range_across_methods": {"eV": 0.17, "percent_of_their_mean": 12}, "zero-point_change_eV": -0.01, "rates": {"100 °C": {"prefactor_THz": 5.8, "log10_of_the_rate_per_second": {"r²SCAN": -5.9, "HSE06": -6.6, "DD-PBE0": -6.7, "HISS": -8.2, "HSE06, relaxed": -6.8}, "range_in_decades": 2.4, "H's_rate_over_D's": 1.0}, "250 °C": {"prefactor_THz": 5.9, "log10_of_the_rate_per_second": {"r²SCAN": -0.5, "HSE06": -1.1, "DD-PBE0": -1.1, "HISS": -2.2, "HSE06, relaxed": -1.2}, "range_in_decades": 1.7, "H's_rate_over_D's": 1.0}, "400 °C": {"prefactor_THz": 6.0, "log10_of_the_rate_per_second": {"r²SCAN": 2.4, "HSE06": 2.0, "DD-PBE0": 2.0, "HISS": 1.1, "HSE06, relaxed": 1.9}, "range_in_decades": 1.3, "H's_rate_over_D's": 1.1}}}]}], "note_on_the_runs": "A run of rough relaxations has up to four, with the time of all and the steps of the longest.", "run_times": ["rough r²SCAN relaxations of a search, in our DFT code, 9 runs (160 atoms): 822 to 1,738 s each on 4 vCPUs (AMD EPYC, Intel Xeon).", "rough r²SCAN bands, with their saddles and descents, in our DFT code, 14 runs (160 atoms): 1,001 to 5,281 s each on 4 vCPUs (AMD EPYC, Intel Xeon).", "r²SCAN saddle search and single point, in our DFT code, 4 runs (160 atoms): 367 to 537 s each on 8 vCPUs (AMD EPYC, Intel Xeon).", "single points in HSE06, DD-PBE0, HISS, with the search for lower states, in our DFT code, 6 runs (160 atoms): 45 to 65 s each on one H100.", "HSE06 saddle search and single point, in our DFT code, 3 runs (160 atoms): 34 to 38 s each on one H100.", "r²SCAN relaxation and single point, in our DFT code, 3 runs (160 atoms): 286 to 530 s each on 8 vCPUs (AMD EPYC, Intel Xeon).", "HSE06 relaxation and single point, in our DFT code, 3 runs (160 atoms): 24 to 53 s each on one H100.", "the whole cell's rough r²SCAN force constants, by finite differences, in our DFT code, 4 runs (160 atoms): 185 to 227 s each on one H100."]}